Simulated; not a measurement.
{"reaction": "MoH2Cp2 + cyclo[CH2SiH2CH2SiH2] → MoH(CH2SiH2CH2SiH3)Cp2", "site": "cyclo[CH2SiH2CH2SiH2] stands for a carbosilane ring of two Si. The surface is a low-k SiOCH.", "what": "Exchange, which opens the ring. It breaks Mo–H and Si–C, and makes Mo–C and Si–H.", "abbreviations": {"Cp": "cyclopentadienyl, C5H5"}, "about": "In area-selective deposition, unwanted growth often starts at a few sites or flaws of the surface that should stay bare. This is one first reaction at such a site, of a precursor, a fragment of one, an inhibitor, a co-reactant or a by-product. The second reactant is a small molecule that stands for one site of a surface, and its other groups only cap the bonds that would go on into the solid. It's free in the gas, so it lacks the solid's stiffness, crowding and neighbouring sites, and a cap that bends round and binds can set a value or a trend. Each molecule is taken as a monomer, though some dimerise, as many of Al's do. The entropies and rates are those of two free molecules, so they don't give a chance of sticking to a surface. The reaction was listed by rule, so the same pair may react faster in another way, and its molecules may never have been made. A complex may be held by a cap, and needn't be the lowest. Formulas show which atoms were joined at the start, and no multiple bonds.", "method": {"program": "PySCF 2.15.1, in Gaussian basis sets with density fitting. Elements beyond Kr have scalar-relativistic core potentials, and lighter ones no relativity.", "search": "The learned potential OrbMol-v2 searched each molecule's shapes, conformers and spins. It sought the path from random guesses with the bonds half made, and by drawing the free molecules together, and followed each saddle down on both sides. Isomers of one complex are taken to interconvert freely.", "structures": "The lowest few forms of each molecule and the lowest path's saddles were relaxed in ωB97X-D3(BJ), in def2-TZVP with def2-SVP on C and H. So were that path's intermediates, and the reactants' complex and the deepest one where the potential binds them by over 34 kJ/mol, in one whole spin. That functional also gave the harmonic vibrations (by finite differences), the dipoles, the Mayer bond orders and the Hirshfeld charges, whose free atoms are spherical, spin-restricted Hartree–Fock ones.", "energies": "Single points on those structures in def2-TZVPD, with no counterpoise correction. ωB97M-V is the main method, and each molecule has the spin that is lowest in it. Open shells are unrestricted, and so is a singlet saddle, pair's complex or molecule with a partly filled d shell, where ωB97X-D3(BJ) finds that lower. Those states were tested for stability only in that functional, from which the others start. The d⁰ molecules of Cr, Ru and Os were tested too, unless a doubt says otherwise, but are taken as open shells only where all four functionals prefer that by 8 kJ/mol or more, since exact exchange favours it. Other singlet molecules are restricted and untested. r²SCAN has no exact exchange, and usually puts barriers too low. Spin–orbit coupling is left out, but for the levels of free O, OH and halogen atoms, which are from separate first-order PBE0 runs in our DFT code.", "thermal_terms": "Ideal gases at 1 bar, of rigid rotors with unscaled harmonic vibrations, each in one conformer. The entropy of modes under about 100 cm⁻¹ is damped by Grimme's formula. All the methods share these terms.", "rates": "Transition-state theory from the free reactants over each saddle, with Eckart's tunnelling. That is in series with their meeting, as hard spheres 5 Å across, and with the products' parting, by detailed balance with such a meeting (or for a single product, with its falling apart at kT/h). They're forward rates, in the limit of high pressure, with any complex in a steady state. An error of 10 kJ/mol changes one eightfold at 300 °C. The shared entropies' error can be tenfold too, and isn't in the spread."}, "known_errors": ["Against measurements on small molecules, ωB97M-V missed three of our five marks. Its reaction enthalpies are off by 7 kJ/mol on average (8%) in 27 cases with no transition metal, which passed, and by 20 (24%) in 14 with one, which missed. Its 16 rates of abstraction are off threefold on average, which passed. Its 12 other rates are off twentyfold, and their changes between like cases by 106%, which missed. The worst are its only two of transition metals: Ti(NMe2)4 with NH3 is ten million times too slow, for no known reason, and Fe(CO)4 with H2, which changes spin, 20,000 times too fast. Its 20 activation energies are off by 7 kJ/mol (42%), which missed. In that order CCSD(T), which lacks that Ti case, is off by 6%, 16%, elevenfold, eightfold and 21%. Four more cases have no calculated rate. Nearly all the rates are of silanes and germanes, and none is of Mo, W, Ru, Rh or Ir, nor of an exchange between centres, a silylation, an addition to an oxo or a transfer of O.", "In 47 random cases with a rate, most of them small, a separate search from other random starts gave one over ten times higher in 1 (2%), by 300,000 times, and over ten times lower in 2.", "DFT refines only the potential's lowest saddle for a stage, unless that fails. ", "No site's model was checked against a measurement on a surface. So a small difference between two sites may be chance."], "molecules": {"MoH2Cp2": {"spin": "singlet", "reacting_bonds": ["Mo–H 1.67 Å, order 0.84"], "charges_e": ["Mo +0.35"], "dipole_D": 1.38, "symmetry_number": 2}, "cyclo[CH2SiH2CH2SiH2]": {"spin": "singlet", "reacting_bonds": ["Si–C 1.89 Å, order 1.03"], "charges_e": ["Si +0.34"], "dipole_D": 0.4, "symmetry_number": 2}, "MoH(CH2SiH2CH2SiH3)Cp2": {"spin": "singlet", "reacting_bonds": ["Mo–C 2.25 Å, order 0.87", "Si–H 1.49 Å, order 0.95"], "charges_e": ["Mo +0.43", "Si +0.29"], "dipole_D": 3.04, "symmetry_number": 1}}, "the_parted_bond_in_the_product": "Mo–H 7.14 Å, order 0.00", "reaction_enthalpy_at_298_K_kJ_mol": {"ωB97M-V": -20.9, "PW6B95-D3(BJ)": -21.1, "PBE0-D3(BJ)": -18.4, "r²SCAN-D4": -18.5, "range": "2.7 kJ/mol, 14% of their mean size", "signs": "agree"}, "of_which_zero_point_kJ_mol": 8.4, "reaction_entropy_at_298_K_J_mol_K": -158.1, "ωB97M-V_reaction_free_energy_at_1_bar_kJ_mol": {"100 °C": 39.0, "200 °C": 56.0, "300 °C": 73.0, "400 °C": 90.1}, "paths": [{"whole_spin": "singlet", "tries": 256, "path": "The lowest found. A lower one may exist.", "stages": [{"saddle_between": "the reactants' complex and the product, by descents in DFT", "imaginary_mode_cm-1": "401i", "enthalpy_over_the_free_reactants_at_298_K_kJ_mol": {"ωB97M-V": 245.9, "PW6B95-D3(BJ)": 227.2, "PBE0-D3(BJ)": 236.8, "r²SCAN-D4": 230.9, "range": "18.7 kJ/mol, 8% of their mean size", "signs": "agree"}, "of_which_zero_point_kJ_mol": -2.2, "entropy_at_298_K_J_mol_K": -163.3, "parting": ["Mo–H 2.05 Å, order 0.25", "Si–C 2.90 Å, order 0.16"], "forming": ["Mo–C 3.24 Å, order 0.22", "Si–H 1.51 Å, order 0.68"], "other_bonds_between_the_two": ["Mo–Si 3.38 Å, order 0.18"], "charge_on_the_first_reactants_atoms_e": 0.49, "structure_Å": "Mo 0.00 0.00 0.00; C -0.30 1.90 1.11; H 0.51 2.59 1.34; C -0.76 0.81 1.92; H -0.35 0.52 2.89; C -1.89 0.21 1.29; H -2.46 -0.65 1.63; C -2.13 0.94 0.10; H -2.90 0.69 -0.63; C -1.18 1.98 -0.02; H -1.13 2.71 -0.82; C 2.20 -0.02 0.29; H 2.80 0.88 0.33; C 1.61 -0.72 1.39; H 1.68 -0.42 2.43; C 1.00 -1.92 0.90; H 0.43 -2.64 1.48; C 1.20 -1.97 -0.49; H 0.78 -2.71 -1.16; C 1.92 -0.80 -0.89; H 2.24 -0.56 -1.90; H -0.81 -0.12 -1.88; H 0.52 1.06 -1.15; C -3.16 -1.41 -2.83; H -3.38 -2.13 -3.64; H -3.73 -0.50 -3.05; Si -3.50 -2.19 -1.13; H -4.16 -1.13 -0.28; H -4.59 -3.20 -1.34; C -1.87 -2.60 -0.49; H -1.79 -2.69 0.60; H -1.43 -3.50 -0.96; Si -1.34 -1.09 -2.91; H -0.45 -2.27 -2.98; H -1.03 -0.31 -4.16"}]}], "rates": {"°C": [100, 200, 300, 400], "log10_rate_constant_cm3_per_molecule_and_s": {"ωB97M-V": [-49.4, -42.0, -37.2, -33.7], "PW6B95-D3(BJ)": [-46.8, -39.9, -35.4, -32.3], "PBE0-D3(BJ)": [-48.1, -41.0, -36.3, -33.0], "r²SCAN-D4": [-47.3, -40.3, -35.8, -32.6], "range": [2.6, 2.1, 1.8, 1.4]}, "ωB97M-V_log10_chance_per_collision": [-39.8, -32.5, -27.7, -24.3], "ωB97M-V_limited_at_300_°C_by": "a saddle", "ωB97M-V_tunnelling_factor_at_the_highest_saddle": [1.1, 1.1, 1.0, 1.0]}, "run_times": ["search over shapes, conformers and spins, with the learned potential OrbMol-v2, 2 runs (12 to 23 atoms): 24 to 127 s each on 4 vCPUs (AMD EPYC, Intel Xeon).", "ωB97X-D3(BJ) relaxations and vibrations, and single points in four functionals, in PySCF (23 atoms): 2,501 s on 8 vCPUs (AMD EPYC).", "ωB97X-D3(BJ) relaxations and vibrations, and single points in four functionals, in PySCF (12 atoms): 348 s on 4 vCPUs (AMD EPYC).", "search over shapes, conformers and spins, with the learned potential OrbMol-v2 (35 atoms): 481 s on 16 vCPUs (AMD EPYC).", "ωB97X-D3(BJ) relaxations and vibrations, and single points in four functionals, in PySCF (35 atoms): 13,769 s on 16 vCPUs (AMD EPYC).", "search for a reaction's path, with the learned potential OrbMol-v2, 2 runs (35 atoms): 2,933 to 3,460 s each on 16 vCPUs (AMD EPYC).", "ωB97X-D3(BJ) saddle search and vibrations, and single points in four functionals, in PySCF (35 atoms): 10,393 s on 16 vCPUs (AMD EPYC)."]}